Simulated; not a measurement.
{"formula": "CsNaThF6", "space_group": "P-3", "property": "Bader charges", "method": {"name": "r²SCAN, with Bader's analysis of the density", "program": "our DFT code", "known_error": "In our tests on over 100 crystals, our DFT code's and VASP's mean charges of an element differed by 0.01 e in the median, and by about 0.3 e at most, in perchlorates, where our DFT code's match a calculation with all the electrons."}, "notes": ["A Bader charge is not an oxidation state: in a salt it's usually smaller, and in an alloy it also counts how the atoms share the space.", "Our own script averages the atoms' charges, and gives any maximum of the density on a bond between two like atoms of a non-metal or metalloid to those atoms.", "The values leave out spin–orbit coupling.", "The remaining notes are on the crystal's structure and ground state.", "The gap of a halide in r²SCAN is typically 25 to 35% too narrow, by our tests."], "structure": {"cell": {"a": 6.375, "c": 8.67}, "sites": [["Cs", "2d", "1/3", "2/3", 0.1034], ["Na", "2c", 0, 0, 0.3007], ["Th", "2d", "1/3", "2/3", 0.6102], ["F", "6g", 0.0772, 0.389, 0.414], ["F", "6g", 0.1217, 0.3761, 0.7921]], "relaxed_in": "r²SCAN", "starting_structure": "a guess, made by putting other elements into another crystal's structure, and relaxing or resizing it with learned potentials"}, "values": {"mean_charges_e": {"Cs": 0.93, "Na": 0.91, "Th": 3.04, "F": -0.81}, "mean_basin_volumes_Å3": {"Cs": 33.8, "Na": 8.9, "Th": 16.1, "F": 14.8}}, "ground_state": {"method": "r²SCAN", "program": "our DFT code", "energy_above_hull_meV_per_atom": 0, "magnetic_order": "none"}, "notes_on_the_results": {"notes": ["The basins leave out 3% of the cell, where the density is under 0.001 electrons per bohr³."]}, "run_times": {"this_property": ["Our DFT code, r²SCAN single point with Bader charges (18 atoms, 150 k-points): 8 s on 16 vCPUs (AMD EPYC)."]}}